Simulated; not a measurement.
{"formula": "Ba2TaSe2S2", "space_group": "I4/mmm", "property": "magnetic ground state among collinear orders", "method": {"name": "r²SCAN+rVV10", "program": "dft", "known_error": "On metals with no moment on V to Ni or in an f shell in our tests, it told rightly whether a magnet has a net moment or is an antiferromagnet in 4 of 7, gave moments to 7 of 18 that have no magnetic order, and made weak magnets' moments several times too large. Its competing phases and elements may have used any of our builds. Put on one zero, their energies agreed within 0.13 meV per atom in nine of ten, but about one magnetic run in fifty ended in another state."}, "notes": ["The moments are spins alone, and a site's is that within a sphere whose radius is about 0.4 of its atom's shortest bond.", "The values with spin–orbit coupling rest on a further run, with no atom moved and the spins started along c. All the others leave it out.", "r²SCAN+rVV10 can give a metal moments that are too large, or that the real one lacks, and can choose the wrong order."], "caution": "Some of these results are doubtful; see the notes after them.", "values": {"magnetic_order": "antiferromagnetic", "kind_of_order_is_decided_in_this_method": true, "net_moment_μB_per_formula_unit": 0.0, "site_moments_μB": {"Ta": [0.28, -0.28]}, "with_spin_orbit": {"sizes_of_spin_moments_μB": {"Ta": 0.27}}, "without_it_on_the_same_k_points": {"sizes_of_spin_moments_μB": {"Ta": 0.27}}, "list_of_orders": [{"order": "the ground state's order (spins opposed in none of the Ta–Ta pairs at 4.81 Å and all at 8.86 Å)", "energy_meV_per_magnetic_atom": -13.5}, {"order": "parallel spins", "energy_meV_per_magnetic_atom": 0}, {"order": "spins opposed in half of the Ta–Ta pairs at 4.81 Å and half at 8.86 Å", "energy_meV_per_magnetic_atom": 6.5}, {"order": "no moments", "energy_meV_per_magnetic_atom": 19.8}]}, "structure": {"cell": {"a": 4.805, "c": 16.368}, "sites": [["Ba", "4e", 0, 0, 0.3607], ["Ta", "2a", 0, 0, 0], ["Se", "4e", 0, 0, 0.1635], ["S", "4c", 0, 0.5, 0]], "relaxed_in": "r²SCAN+rVV10", "starting_structure": "a guess, made by putting other elements into another crystal's structure, and relaxing or resizing it with learned potentials"}, "ground_state": {"method": "r²SCAN+rVV10", "program": "dft", "energy_above_hull_meV_per_atom": 16}, "notes_on_the_results": {"notes": ["By their coarse meshes of k-points, the list's energies can be several meV off.", "Spins are parallel out to 6.80 Å, and opposed in all of the Ta–Ta pairs at 8.86 Å and in none at 9.61 Å. The spins form alternating (001) layers, 8.2 Å apart. The pairs that S bridges at over 140° are Ta–S–Ta at 4.81 Å (180°), all parallel.", "This is the lowest state found from seven collinear starts. The list's distances and energies, per Ta, are from rougher runs with fewer k-points, on the structure relaxed from parallel spins. With the full k-points, and relaxed only where that promised a gain, this state lies 11.4 meV per Ta below parallel spins. Relaxing this order promised next to no gain, so its structure is the one to which the parallel start relaxed."]}}